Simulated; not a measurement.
{"film": "amorphous In–Ga oxide (In:Ga = 3:1)", "defect": "one H in an oxygen vacancy", "series": "Single H atoms in oxygen vacancies in amorphous In–Ga oxide (In:Ga = 3:1), from site to site", "method": "Plane-wave PAW DFT in our DFT code, at the one k-point (¼, ¼, ¼) and at the film's own fixed lattice. r²SCAN found the structures, with the middle of a smooth cutoff at 330 eV in the searches and then at 540 eV. HSE06, DD-PBE0 and HISS are single points at those structures, at 510 eV. DD-PBE0 has 1/ε∞ = 0.255 of exact exchange, by the film's calculated ε∞, and HISS is a double range-separated hybrid. An even number of electrons was relaxed without spin, and then tested for a lower magnetic state in r²SCAN, but in the hybrids only at saddles with a narrow gap. \"HSE06, relaxed\" is no single point, but has each structure converged again in HSE06. At each charge DFT relaxed starting structures about the site, and for a full shell that stayed there a learned potential proposed more. The lowest form at the site was taken, which needn't be the lowest in the cell. Where hops were searched, it then settled, step by step, into any lower minimum that it reaches with its electrons kept, either over less than 0.2 eV or, if that minimum is no hop away, by a way no higher than its lowest hop. Values are for the settled form unless they say otherwise. Only forms with the H on metal were searched, and a hydroxyl beside trapped electrons may lie lower. Further electrons count as the defect's if a metal within 4.2 Å of the H has a good share of them, so their trap may be a new bond beside it. Some starts at −1 moved metals or an O by 1 to 3 Å to make room for one, and how fast such a form arises is unknown. The learned potential followed up only the first round of those starts, and only where that gave a new or lower form. A hop moves an O or H by over 1.5 Å to another site, or changes what an H is bonded to. It keeps any trapped electrons at every minimum and saddle on its way, and in r²SCAN has a barrier back of at least 0.15 eV. Its barrier is r²SCAN's highest saddle over the start, with no zero-point energy or correction for images. Where it has several, those within 0.1 eV of that one were tested too, and some lower ones, as where its prefactor is large. Its rate adds the waiting time over any of them that lengthens the wait by a quarter or more in some method. An untested one may still be the slowest. A rate is along that one way, and counts no time in any minimum but the start. A hop's end may fall further. A single hop may be undone, so these aren't the activation energies of diffusion. Climbing-image nudged elastic bands (NEBs) ran towards the likeliest neighbouring minima. A saddle was sought at each hump, and any that converged was relaxed down both sides, until saddles, or NEBs with no hump, joined the two ends, or a few rounds had run. The lowest hops found are given, with each sort of end in turn. Rates are from harmonic transition-state theory with quantum modes and no thermal expansion, times Skodje and Truhlar's tunnelling factor for a parabolic barrier. A prefactor is one saddle's rate divided by exp(−barrier/kT), so it includes the zero-point energy, which the barrier leaves out. Every method's rate has r²SCAN's prefactor, in which any other mode within 15 cm⁻¹ of zero counts as 15. The modes are the whole cell's, at the lower cutoff. Structures and charges are r²SCAN's. In, Ga and Zn count as bonded to O within 2.65, 2.35 and 2.5 Å, and to H within 2.45, 2.2 and 2.25. A bond to O is broken or made if it passes that by 0.15 Å on both sides. Coordinates are in Å from the O, the vacant site, the H or the middle of two H.", "film's_making": "The film is modelled by 8 cubic, periodic and stoichiometric cells of 180 atoms, with no surface and no hydrogen of their own. A learned potential cooled each from a melt, at 10 K/ps from 1,900 to 700 K, at no pressure. r²SCAN relaxed the cells to zero pressure, though a cube keeps a shear stress of about 1 GPa, and aged them: it put a vacancy (neutral, and +2) or a proton at each O, or a hydride beside each metal atom, relaxed, undid that and relaxed again, and kept any form that was over 0.04 eV lower with no O–O or metal–metal bond. A wider search can still find lower ones. A sputtered or ALD film isn't made so, and its structure may differ.", "known_errors": "At 34 sites r²SCAN's search was repeated with twice the effort and another seed. Of their 50 lowest barriers, 37 stayed within 0.05 eV. The rest moved by a median of 24%, and three several-fold, mostly as the defect began in another form. At the full cutoff and with opposite finite differences, 12 hops' r²SCAN prefactors moved by 0.08 of a decade (root mean square; 20%), but the harmonic approximation itself wasn't tested. Converged again in cells eight times as large, in r²SCAN at the lower cutoff, 61 barriers moved by 0.10 eV (root mean square; 12% of their mean), and most where the defect rearranges the film widely. Nine more had saddles whose filled level lay over r²SCAN's conduction edge or within 0.3 eV of it, and at least four of those ionised. Even with their electrons kept at the defect, the nine fell by 25% on average (17% in HSE06 at those structures), and two by over 75%. At the same structures, 31 r²SCAN barriers differed in VASP by 0.05 eV (root mean square; 6%). Against the RPA at the same structures, 36 barriers of defects with H were on average 12% lower in r²SCAN, and 7 to 8% in HSE06 and DD-PBE0, while HISS's scattered by 12%. For 24 of bare vacancies, the root mean square difference was 5% in HSE06 and DD-PBE0, 10% in r²SCAN and 14% in HISS.", "lab_check": "We found no measured barrier or rate that is known to be this defect's, so these values are unchecked. Models of films' anneals and transistors' drift that were built on like calculations have missed their tests against measurements.", "cell": {"atoms": "In54 Ga18 O108", "side_Å": 13.26, "film's_density_g/cm³": 6.51}, "site": "cell 7, site 156 (In4), an O that was chosen at random, apart from its cell's others", "charges": [{"charge": "+1", "start": {"vacant_O_site_in_the_perfect_film": {"its_metals_(and_how_many_O_each_has)": "In at 2.08 Å (5 O), In at 2.21 Å (6 O), In at 2.23 Å (7 O), In at 2.40 Å (6 O)", "Bader_charge_e": -1.28, "electron's_potential_energy_over_the_mean_at_O_eV": 0.12}, "hydrogen_is": "H on metal", "hydrogen": [{"nearest_O_Å": 2.655, "its_metals": "In at 1.85 Å (4 O), In at 2.27 Å (5 O), In at 2.28 Å (5 O)", "Bader_charge_e": -0.47}]}, "search": "36 relaxations at neighbouring places, 20 NEBs and 25 saddles", "ionising": "It can give electrons to the conduction band, as it becomes a hydroxyl. In r²SCAN the lowest such way found has its top 2.11 eV over the start. That is only an upper bound, and has no rate, since the band lies well over its true edge at this k-point.", "hops": [{"hop": "from H on metal to a hydroxyl", "saddles_on_the_way": 1, "H_moves_Å": [1.83], "film's_change": {"furthest_move": "In by 0.37 Å"}, "saddle": {"its_unstable_mode_moves_most": "H", "hydrogen": [{"nearest_O_Å": 1.536, "its_metals": "In at 2.17 Å (4 O), In at 2.38 Å (5 O)", "Bader_charge_e": -0.08}], "atoms_within_3.5_Å_of_the_moving_H_xyz": "H 0.00 0.00 0.00; O -0.54 0.83 1.17; In 0.20 -0.80 -2.01; In 1.97 1.26 -0.45; O 0.15 2.35 -1.06; O 1.27 -1.34 2.17; In -0.66 -0.66 2.76; In -2.29 1.82 0.25; In 2.06 -2.08 0.47; In -1.92 -2.41 0.06; O -2.24 1.28 -1.70; O -1.75 -1.71 -1.92; O 1.97 0.38 -2.48; O 2.19 1.70 1.65; In 0.40 2.80 1.82; O 3.35 -0.31 -0.07; O 0.42 -3.37 -0.11", "imaginary_wavenumber_cm⁻¹": 1313}, "end": {"hydrogen_is": "a hydroxyl", "hydrogen": [{"nearest_O_Å": 0.972, "next_O_Å": 2.51, "between_those_O_Å": 2.93, "nearest_O's_metals": "In at 2.27 Å (6 O), In at 2.30 Å (5 O), In at 2.36 Å (6 O)", "Bader_charge_e": 0.53}], "trapped_electrons": {"of_the_highest_filled_level": "In with 4 O has 21% (and gains 0.68 e), In with 5 O has 5% (and gains 0.15 e)", "closest_of_those_metals": "In–In at 3.21 Å, against 3.51 in the perfect film"}}, "end_over_the_start_eV": {"r²SCAN": -0.44, "HSE06": -0.44, "DD-PBE0": -0.41, "HISS": -0.15, "HSE06, relaxed": -0.45}, "barrier_eV": {"r²SCAN": 0.87, "HSE06": 0.94, "DD-PBE0": 0.96, "HISS": 1.21, "HSE06, relaxed": 0.94}, "barrier's_range_across_methods": {"eV": 0.34, "percent_of_their_mean": 35}, "zero-point_change_eV": -0.09, "rates": {"100 °C": {"prefactor_THz": 690.0, "log10_of_the_rate_per_second": {"r²SCAN": 3.2, "HSE06": 2.2, "DD-PBE0": 1.9, "HISS": -1.5, "HSE06, relaxed": 2.2}, "range_in_decades": 4.6, "H's_rate_over_D's": 4.4}, "250 °C": {"prefactor_THz": 190.0, "log10_of_the_rate_per_second": {"r²SCAN": 5.9, "HSE06": 5.2, "DD-PBE0": 5.0, "HISS": 2.6, "HSE06, relaxed": 5.2}, "range_in_decades": 3.3, "H's_rate_over_D's": 2.3}, "400 °C": {"prefactor_THz": 120.0, "log10_of_the_rate_per_second": {"r²SCAN": 7.6, "HSE06": 7.0, "DD-PBE0": 6.9, "HISS": 5.0, "HSE06, relaxed": 7.0}, "range_in_decades": 2.6, "H's_rate_over_D's": 1.8}}, "notes": ["At the end, in r²SCAN, the highest filled level lies over the conduction edge or within 0.3 eV of it, so in a larger cell the band may take its electrons."]}, {"hop": "from H on metal to a hydroxyl", "saddles_on_the_way": 1, "H_moves_Å": [2.36], "film's_change": {"furthest_move": "In by 0.38 Å"}, "saddle": {"its_unstable_mode_moves_most": "H", "hydrogen": [{"nearest_O_Å": 1.488, "its_metals": "In at 1.96 Å (4 O), In at 2.20 Å (5 O)", "Bader_charge_e": -0.01}], "atoms_within_3.5_Å_of_the_moving_H_xyz": "H 0.00 0.00 0.00; O 0.09 1.48 -0.16; In 0.19 -1.51 -1.24; In 2.07 0.60 0.41; O -0.79 0.40 2.30; O -2.35 0.68 -0.83; O 1.99 -0.26 -1.65; Ga -0.99 1.52 -1.92; In -2.40 1.19 1.16; O -0.47 -0.15 -2.89; O -1.80 -2.37 -1.08; O 2.13 1.04 2.50; In 0.32 2.14 2.72", "imaginary_wavenumber_cm⁻¹": 1310}, "end": {"hydrogen_is": "a hydroxyl", "hydrogen": [{"nearest_O_Å": 0.998, "next_O_Å": 1.68, "between_those_O_Å": 2.64, "nearest_O's_metals": "Ga at 2.20 Å (5 O), In at 2.21 Å (5 O), In at 2.33 Å (6 O)", "Bader_charge_e": 0.6}], "trapped_electrons": {"of_the_highest_filled_level": "In with 4 O has 20% (and gains 0.58 e), In with 5 O has 5% (and gains 0.15 e)", "closest_of_those_metals": "In–In at 3.21 Å, against 3.51 in the perfect film"}}, "end_over_the_start_eV": {"r²SCAN": -0.1, "HSE06": -0.1, "DD-PBE0": -0.04, "HISS": 0.23, "HSE06, relaxed": -0.13}, "barrier_eV": {"r²SCAN": 1.33, "HSE06": 1.39, "DD-PBE0": 1.41, "HISS": 1.63, "HSE06, relaxed": 1.38}, "barrier's_range_across_methods": {"eV": 0.3, "percent_of_their_mean": 21}, "zero-point_change_eV": -0.07, "rates": {"100 °C": {"prefactor_THz": 370.0, "log10_of_the_rate_per_second": {"r²SCAN": -3.4, "HSE06": -4.2, "DD-PBE0": -4.5, "HISS": -7.5, "HSE06, relaxed": -4.1}, "range_in_decades": 4.1, "H's_rate_over_D's": 4.0}, "250 °C": {"prefactor_THz": 110.0, "log10_of_the_rate_per_second": {"r²SCAN": 1.2, "HSE06": 0.7, "DD-PBE0": 0.4, "HISS": -1.7, "HSE06, relaxed": 0.7}, "range_in_decades": 2.9, "H's_rate_over_D's": 2.1}, "400 °C": {"prefactor_THz": 77.0, "log10_of_the_rate_per_second": {"r²SCAN": 3.9, "HSE06": 3.5, "DD-PBE0": 3.3, "HISS": 1.7, "HSE06, relaxed": 3.5}, "range_in_decades": 2.3, "H's_rate_over_D's": 1.8}}, "notes": ["At the end, in r²SCAN, the highest filled level lies over the conduction edge or within 0.3 eV of it, so in a larger cell the band may take its electrons."]}, {"hop": "from H on metal to a hydroxyl", "saddles_on_the_way": 1, "H_moves_Å": [1.9], "film's_change": {"furthest_move": "O by 0.52 Å", "move_over_0.5_Å": "1 O"}, "saddle": {"its_unstable_mode_moves_most": "H", "hydrogen": [{"nearest_O_Å": 1.411, "next_O_Å": 2.53, "between_those_O_Å": 2.77, "nearest_O's_metals": "In at 2.07 Å (5 O), In at 2.19 Å (6 O), In at 2.20 Å (5 O)", "its_metals": "In at 2.24 Å (5 O), In at 2.30 Å (4 O), In at 2.39 Å (5 O)", "Bader_charge_e": -0.01}], "atoms_within_3.5_Å_of_the_moving_H_xyz": "H 0.00 0.00 0.00; O 0.44 -0.33 1.30; In 1.55 -1.61 0.13; In -0.37 -0.25 -2.26; In 1.34 1.84 -0.73; O -1.39 1.75 1.19; In -1.42 0.06 2.42; O 2.77 0.28 -0.39; O -0.04 -2.88 -0.41; O 1.56 2.36 1.35; In -2.65 -1.73 -0.22; O -0.48 2.92 -1.32; O 1.36 0.97 -2.78; In 1.81 0.69 2.68; O -2.36 -1.06 -2.18; O -2.55 -1.55 1.77; O 2.22 -1.98 -1.79", "imaginary_wavenumber_cm⁻¹": 1451}, "end": {"hydrogen_is": "a hydroxyl", "hydrogen": [{"nearest_O_Å": 1.017, "next_O_Å": 1.64, "between_those_O_Å": 2.55, "nearest_O's_metals": "In at 2.11 Å (5 O), In at 2.16 Å (6 O), In at 2.29 Å (6 O)", "Bader_charge_e": 0.6}], "trapped_electrons": {"of_the_highest_filled_level": "In with 4 O has 21% (and gains 0.64 e), In with 5 O has 5% (and gains 0.14 e)", "closest_of_those_metals": "In–In at 3.21 Å, against 3.51 in the perfect film"}}, "end_over_the_start_eV": {"r²SCAN": 0.25, "HSE06": 0.26, "DD-PBE0": 0.31, "HISS": 0.63, "HSE06, relaxed": 0.24}, "barrier_eV": {"r²SCAN": 1.33, "HSE06": 1.35, "DD-PBE0": 1.37, "HISS": 1.59, "HSE06, relaxed": 1.35}, "barrier's_range_across_methods": {"eV": 0.26, "percent_of_their_mean": 19}, "zero-point_change_eV": -0.07, "rates": {"100 °C": {"prefactor_THz": 880.0, "log10_of_the_rate_per_second": {"r²SCAN": -3.0, "HSE06": -3.3, "DD-PBE0": -3.6, "HISS": -6.6, "HSE06, relaxed": -3.3}, "range_in_decades": 3.6, "H's_rate_over_D's": 6.5}, "250 °C": {"prefactor_THz": 180.0, "log10_of_the_rate_per_second": {"r²SCAN": 1.4, "HSE06": 1.2, "DD-PBE0": 1.0, "HISS": -1.1, "HSE06, relaxed": 1.2}, "range_in_decades": 2.5, "H's_rate_over_D's": 2.4}, "400 °C": {"prefactor_THz": 110.0, "log10_of_the_rate_per_second": {"r²SCAN": 4.1, "HSE06": 3.9, "DD-PBE0": 3.8, "HISS": 2.1, "HSE06, relaxed": 3.9}, "range_in_decades": 2.0, "H's_rate_over_D's": 1.9}}, "notes": ["At the end, in r²SCAN, the highest filled level lies over the conduction edge or within 0.3 eV of it, so in a larger cell the band may take its electrons."]}]}], "note_on_the_runs": "A run of rough relaxations has up to four, with the time of all and the steps of the longest.", "run_times": ["rough r²SCAN relaxations of a search, in our DFT code, 9 runs (180 atoms): 232 to 613 s each on 8 vCPUs (AMD EPYC, Intel Xeon).", "rough r²SCAN bands, with their saddles and descents, in our DFT code, 20 runs (180 atoms): 106 to 1,454 s each on 8 vCPUs (AMD EPYC, Intel Xeon).", "r²SCAN saddle search and single point, in our DFT code, 4 runs (180 atoms): 254 to 297 s each on 8 vCPUs (AMD EPYC).", "single points in HSE06, DD-PBE0, HISS, with the search for lower states, in our DFT code, 6 runs (180 atoms): 43 to 59 s each on one H100.", "HSE06 saddle search and single point, in our DFT code, 3 runs (180 atoms): 34 to 49 s each on one H100.", "r²SCAN relaxation and single point, in our DFT code, 3 runs (180 atoms): 232 to 423 s each on 8 vCPUs (AMD EPYC).", "HSE06 relaxation and single point, in our DFT code, 3 runs (180 atoms): 24 to 34 s each on one H100.", "the whole cell's rough r²SCAN force constants, by finite differences, in our DFT code, 4 runs (180 atoms): 202 to 236 s each on one H100."]}